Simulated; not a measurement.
{"formula": "TiNi12", "space_group": "I4/mmm", "property": "magnetic ground state among collinear orders", "method": {"name": "r²SCAN", "program": "dft", "known_error": "On metals of V to Ni other than oxides and halides in our tests, it told rightly whether a magnet has a net moment or is an antiferromagnet in 82 of 96, made strong magnets' net moments 14% too large on average, and gave moments to 13 of 22 that have no magnetic order. Its competing phases and elements may have used any of our builds. Put on one zero, their energies agreed within 0.13 meV per atom in nine of ten, but about one magnetic run in fifty ended in another state."}, "notes": ["The moments are spins alone, and a site's is that within a sphere whose radius is about 0.4 of its atom's shortest bond.", "A label such as Ni1 counts that element's sites, in the structure's order.", "Moments that are too large can reverse the polarisation's sign, as they do in iron.", "In our tests r²SCAN made most magnetic metals' net moments too large, a few by over half. A weak moment can be several times too large, and even a large one may not be real."], "caution": "Some of these results are doubtful; see the notes after them.", "structure": {"cell": {"a": 7.969, "c": 4.593}, "sites": [["Ti", "2a", 0, 0, 0], ["Ni", "8f", 0.25, 0.25, 0.25], ["Ni", "8i", 0.3504, 0, 0], ["Ni", "8j", 0.2869, 0.5, 0]], "relaxed_in": "r²SCAN", "starting_structure": "a guess, made by putting other elements into a known structure and scaling its cell"}, "values": {"magnetic_order": "ferrimagnetic", "kind_of_order_is_decided_in_this_method": true, "net_moment_μB_per_formula_unit": 6.1, "magnetisation_T": 0.49, "site_moments_μB": {"Ti": -0.41, "Ni1": 0.65, "Ni2": 0.59, "Ni3": 0.58}, "spin_polarisation_at_fermi_level_percent": -68, "list_of_orders": [{"order": "the ground state's order (spins opposed in none of the Ni2–Ni3 pairs at 2.54 Å and all of the Ni2–Ti pairs at 2.79 Å)", "energy_meV_per_magnetic_atom": 0}, {"order": "spins opposed in all of the Ni2–Ni3 pairs at 2.54 Å (no moment on Ti and 0.5 μB on only 2/3 of the Ni)", "energy_meV_per_magnetic_atom": 34}, {"order": "no moments", "energy_meV_per_magnetic_atom": 41}]}, "ground_state": {"method": "r²SCAN", "program": "dft", "energy_above_hull_meV_per_atom": 163}, "notes_on_the_results": {"notes": ["By their coarse meshes of k-points, the list's energies can be several meV off.", "The polarisation is averaged over about 0.1 eV, and is negative since it favours the minority spin.", "Spins are parallel out to 2.58 Å, and opposed in all of the Ni2–Ti pairs at 2.79 Å and in none of the Ni2–Ni2 pairs at 2.85 Å.", "This is the lowest state found from 61 collinear starts. The list's distances and energies, per Ti or Ni atom, are from rougher runs with fewer k-points, on the structure relaxed from parallel spins. Some spins of a parallel start turned over by themselves, so there is no relaxed parallel state to compare with."]}}